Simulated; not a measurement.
{"formula": "Sc2(SO3)3", "space_group": "P6_3/m", "property": "orbital make-up of the electronic states", "method": {"name": "r²SCAN, with Löwdin's projections of the states", "program": "our DFT code", "known_error": "In our tests on 61 crystals, our DFT code and VASP agreed within 0.05 eV on a centre and 1 point on a share nine times in ten, but another choice of orbitals often changes a share by 10 to 60% of itself, and typically moves a centre by 0.1 eV, or by 0.3 for an early metal's d and 0.7 for a metal's p."}, "notes": ["Our DFT code projects the states on free atoms' orbitals, made orthogonal by Löwdin's method, and our own script averages over energy, so counts and shares are approximate.", "A shell's centre is the mean energy of the middle 80% of its filled states, over all its element's atoms, and its marks are the means around their 10% and 90% points. Its count includes its share of the bonds, so a formally empty shell has one too.", "What a shell has below the lowest energy that is counted, as in the 2s bands of N, O and F, is left out, so its count can be short.", "Energies are from the valence-band top, and states are counted down to −12 eV. A shell may have gaps between its marks, so its centre is a mean and needn't be a level. Weight in a distant band can pull a mark far out, and the centre too.", "The shares of the highest filled and the lowest empty state are means over any states that are degenerate with them. Those within 0.3 eV can differ, since a flatter band nearby can outweigh that state.", "The rest of the states lies in shells that aren't named, such as most elements' outer s, or in no orbital, as between the atoms. Most metals' empty p shells aren't projected on, so their neighbours' counts and shares take in part of that weight.", "The d shell of Sc is wide enough to take in part of the neighbours' states, so its weight in the filled states can be too high.", "The remaining notes are on the crystal's structure and ground state.", "The gap in r²SCAN is typically 20 to 30% too narrow, by our tests."], "structure": {"cell": {"a": 8.07, "c": 7.599}, "sites": [["Sc", "4f", "1/3", "2/3", 0.0425], ["S", "6h", 0.3162, 0.0345, 0.25], ["O", "6h", 0.1306, 0.4973, 0.25], ["O", "12i", 0.1516, 0.7259, 0.5903]], "relaxed_in": "r²SCAN", "starting_structure": "a guess, made by putting other elements into another crystal's structure, and relaxing or resizing it with learned potentials"}, "values": {"filled_shells": {"Sc 3d": {"electrons_per_atom": 1.2, "centre_eV": -3.89, "lower_mark_eV": -8.2, "upper_mark_eV": -0.8}, "S 3p": {"electrons_per_atom": 2.0, "centre_eV": -4.96, "lower_mark_eV": -7.0, "upper_mark_eV": -0.2}, "O 2p": {"electrons_per_atom": 4.9, "centre_eV": -3.39, "lower_mark_eV": -7.4, "upper_mark_eV": -0.9}}, "shares_within_0.3_eV_of_the_valence_band_top_percent": {"O 2p": 55, "S 3p": 21, "Sc 3d": 4, "the rest": 20}, "shares_within_0.3_eV_of_the_conduction_band_bottom_percent": {"Sc 3d": 84, "S 3p": 5, "O 2p": 4, "the rest": 7}, "shares_of_the_highest_filled_state_percent": {"O 2p": 58, "S 3p": 20, "Sc 3d": 3, "the rest": 20}, "shares_of_the_lowest_empty_state_percent": {"Sc 3d": 85, "S 3p": 4, "O 2p": 3, "the rest": 8}}, "ground_state": {"method": "r²SCAN", "program": "our DFT code", "energy_above_hull_meV_per_atom": 107, "magnetic_order": "none"}, "run_times": {"this_property": ["Our DFT code, r²SCAN single point with density of states (28 atoms, 4×4×4 k-mesh, 8×8×8 k-mesh for the density of states): 24 s on 16 vCPUs (AMD EPYC)."]}}